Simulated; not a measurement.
{"property": "local vibrational modes of a defect", "host": "bixbyite In₂O₃", "formula": "In2O3", "defect": "Ga on a site of In paired with Si on a site of In", "symbol": "Ga_In–Si_In", "charge": "+1", "space_group_of_the_host": "Ia-3", "series": ["Local modes of Si on a site of In paired with another defect, in bixbyite In₂O₃", "Local modes of Ga_In–Si_In in bixbyite In₂O₃, by charge", "Local modes of Ga_In–Si_In(+1) across hosts"], "method": "Every value is calculated by DFT, and not measured, in the plane-wave PAW program VASP 6.6.1, and is in the meta-GGA r²SCAN unless it's under another method's name. The cell has 80 sites, on the lattice of r²SCAN in our DFT code, with one mean-value k-point, a cutoff of 500 eV and the PAW files Ga_d_GW, In_d, O_GW_new and Si. Its charge has a uniform background, and its forces no correction for that. Each run began with a rough one in PBEsol, from neutral atoms, whose mismatch in charge can set off a BRMIX warning there. The form and spin that it starts from were the lowest at this charge in HSE06, in a search of many sites, shapes and spins in our DFT code, on an earlier build, in which this charge is stable for some Fermi levels. That leaves out states whose carrier spreads into the host's bands. Such a search misses a lower form in about 4% of cases. r²SCAN relaxed that start, and moved the light atom (Si#1) by ±0.02 Å along three axes. The other force constants began as the perfect supercell's in r²SCAN, with guessed springs for new bonds. Those that a local mode needs were then calculated, by further moves along it, until at least 95% of it lay along calculated moves. That analysis is by our own code. To compare methods, the screened hybrid HSE06 and the GGAs PBEsol and RPBE were each set to relax the defect in that cell, and to move it there along the highest of those modes, up to three (only the highest of a degenerate set), allowing for a small change in their shape. All keep that one lattice. Each method's own would change its values. There is no dispersion term, spin–orbit coupling, temperature or zero-point expansion of the lattice.", "lab_check": "For modes of heavier atoms, r²SCAN passed a check against 45 measured lines in semiconductors, with none in an oxide. It found no mode for one. Its harmonic values of the rest were 2.0% off on average and 9% at worst, and its changes between defects in one host were 8% off, with the right sign in 269 of the 270 that were over 3%. HSE06 was about 2% off, and PBEsol and RPBE 3 to 4% too low. Over both H and heavier atoms, 45 isotope shifts were 4.6% off. Most of the measured lines were read in abstracts, reviews and tables, and no mode in a gap of the host's bands was among them.", "known_error": "In 95 defects in oxides, nitrides and other crystals with wide gaps, a cell of about twice this size changed local modes by 0.5% on average and 2.6% at most, but for one that relaxed otherwise. A 2×2×2 k-mesh changed those of about 120 defects by 0.2% on average and 3% at most. Harder PAW files at 950 eV changed 115 defects' modes by 0.5% on average and 7% at most. Moving every atom changed three defects' by at most 0.2%. A mode near a band's edge can count as local in one cell and not in another, and one can be missed if it's weakly localised, above all in a gap, or if it lies mostly on a displaced neighbour. Under 1,000 cm⁻¹ HSE06's values, which come from its forces, are now and then rough. ", "definitions": "A local mode here lies outside the perfect crystal's phonon bands (over 1% above their top, or in a gap and 2.5% clear of them), and has at least 30% of its kinetic energy on the light atoms and their neighbours. The defect's other atoms may have modes of their own, which are given apart, and only where they were calculated and lie over 2% above the bands. The point group is that of the atoms within about 3 Å of the defect, to 0.05 Å. Modes that it makes degenerate are given as one, at their mean, since the cell's shape and its k-points can split them, and can lower the point group too. Wavenumbers are harmonic unless they're called anharmonic, and are for each element's commonest isotope. Whether a mode shows in infrared absorption or Raman scattering isn't calculated. A light atom's force constants and own wavenumbers are with every other atom held, along its three principal axes, and aren't lines of a spectrum. Its quartiles are those of the wavenumbers among which its kinetic energy along that axis is shared once all atoms move. Inside the host's bands these are rough, since they rest mostly on the perfect crystal's force constants, and are no sharp lines. A small v is a vacancy.", "notes": ["The perfect host's force constants were calculated with the PAW file In_d_GW in place of In_d."], "structure_in_r²SCAN": {"shape": "One Si lies 0.35 Å from a 6-fold site of In, with 4 O at 1.67 to 1.70 Å. One Ga lies on a 6-fold site of In, with 5 O at 1.92 to 2.12 Å. Those two atoms are 3.52 Å apart.", "point_group": "C1", "atoms_Å": {"Si#1": "0.000 0.000 0.000", "O#2": "-1.109 0.837 0.922", "O#3": "-1.032 -0.915 -0.985", "O#4": "0.803 1.023 -1.093", "O#5": "0.814 -1.005 1.103", "Ga#6": "0.099 2.317 2.644"}, "largest_force_left_eV/Å": 0.009}, "electrons_in_r²SCAN": {"net_spin_μB": 0, "least_gap_within_one_spin_at_the_k_point_eV": 2.23, "energies_of_other_net_spins_above_it_unrelaxed_eV": {"2 μB": 2.32}}, "top_of_the_host's_phonon_bands_in_r²SCAN": "628 cm⁻¹, from the force constants of a perfect cell of 160 sites. Those lack the long-range field of the longest longitudinal optical waves, which may lie higher, or in a gap. Without that field a gap among the optical bands can also close, and a mode in it then isn't listed.", "local_modes": [{"r²SCAN_wavenumber_cm⁻¹": 819, "degeneracy": 1, "lies": "30% above the host's phonon bands", "motion": "It mainly stretches O#2–Si#1.", "shares_of_its_kinetic_energy": {"O#2": 0.66, "Si#1": 0.27, "O#3": 0.02}, "moves_for_a_longest_of_1": {"Si#1": "0.36 -0.18 -0.26", "O#2": "-0.69 0.51 0.52", "O#3": "-0.11 -0.11 -0.11", "O#5": "0.03 -0.05 0.05"}, "changes_of_bonds_with_those_moves": {"Si#1–O#2": 1.47, "Si#1–O#3": 0.16, "Si#1–O#4": -0.26}, "direction_of_Si#1's_move": "16° from a ⟨111⟩ direction", "isotopes_in_r²SCAN": [{"change": "³⁰Si in place of ²⁸Si at Si#1", "wavenumber_cm⁻¹": 812, "shift_cm⁻¹": -7.1}, {"change": "¹⁸O in place of ¹⁶O at O#2", "wavenumber_cm⁻¹": 789, "shift_cm⁻¹": -29.9}], "by_method_cm⁻¹": {"r²SCAN": 819, "HSE06": 828, "PBEsol": 775, "RPBE": 786}, "methods'_range_as_%_of_their_mean": 6.5}, {"r²SCAN_wavenumber_cm⁻¹": 761, "degeneracy": 1, "lies": "21% above the host's phonon bands", "motion": "It mainly stretches O#3–Si#1.", "shares_of_its_kinetic_energy": {"O#3": 0.53, "Si#1": 0.31, "O#4": 0.05, "O#5": 0.02}, "moves_for_a_longest_of_1": {"Si#1": "0.24 0.10 0.52", "O#3": "-0.57 -0.57 -0.59", "O#4": "0.14 0.20 -0.21", "O#5": "-0.10 0.11 -0.15"}, "changes_of_bonds_with_those_moves": {"Si#1–O#2": -0.2, "Si#1–O#3": 1.5, "Si#1–O#4": 0.48, "Si#1–O#5": -0.6}, "direction_of_Si#1's_move": "22° from a ⟨110⟩ direction", "isotopes_in_r²SCAN": [{"change": "³⁰Si in place of ²⁸Si at Si#1", "wavenumber_cm⁻¹": 753, "shift_cm⁻¹": -7.6}, {"change": "¹⁸O in place of ¹⁶O at O#3", "no_value": "It then mixes with other modes, or no longer counts as local."}], "by_method_cm⁻¹": {"r²SCAN": 761, "HSE06": 770, "PBEsol": 718, "RPBE": 732}, "methods'_range_as_%_of_their_mean": 7.0}, {"r²SCAN_wavenumber_cm⁻¹": 736, "degeneracy": 1, "lies": "17% above the host's phonon bands", "shares_of_its_kinetic_energy": {"Si#1": 0.44, "O#5": 0.17, "O#4": 0.15, "O#3": 0.11}, "moves_for_a_longest_of_1": {"Si#1": "-0.10 -0.90 0.43", "O#2": "-0.14 0.17 0.03", "O#3": "0.38 0.45 0.32", "O#4": "0.32 0.52 -0.49", "O#5": "-0.35 0.55 -0.51"}, "changes_of_bonds_with_those_moves": {"Si#1–O#2": 0.34, "Si#1–O#3": -0.95, "Si#1–O#4": 1.64, "Si#1–O#5": -1.58}, "direction_of_Si#1's_move": "20° from a ⟨110⟩ direction", "isotopes_in_r²SCAN": [{"change": "³⁰Si in place of ²⁸Si at Si#1", "wavenumber_cm⁻¹": 725, "shift_cm⁻¹": -10.6}], "by_method_cm⁻¹": {"r²SCAN": 736, "HSE06": 751, "PBEsol": 698, "RPBE": 710}, "methods'_range_as_%_of_their_mean": 7.3}, {"r²SCAN_wavenumber_cm⁻¹": 694, "degeneracy": 1, "lies": "11% above the host's phonon bands", "shares_of_its_kinetic_energy": {"O#4": 0.32, "O#5": 0.29, "Si#1": 0.18, "O#2": 0.03, "O#3": 0.02}, "moves_for_a_longest_of_1": {"Si#1": "-0.57 -0.04 0.00", "O#2": "-0.18 0.20 0.17", "O#3": "-0.11 -0.19 -0.15", "O#4": "0.57 0.63 -0.53", "O#5": "0.58 -0.55 0.51"}, "changes_of_bonds_with_those_moves": {"Si#1–O#3": -0.11, "Si#1–O#4": 1.28, "Si#1–O#5": 1.19}, "isotopes_in_r²SCAN": [{"change": "³⁰Si in place of ²⁸Si at Si#1", "wavenumber_cm⁻¹": 690, "shift_cm⁻¹": -4.3}]}], "modes_above_the_bands_on_the_defect's_other_atoms": [{"r²SCAN_wavenumber_cm⁻¹": 671, "atom_with_the_largest_share": "O (65%), 2.7 Å from the nearest light atom, with In at 2.06 Å, In at 2.08 Å and In at 2.11 Å"}, {"r²SCAN_wavenumber_cm⁻¹": 660, "atom_with_the_largest_share": "O (52%), 2.7 Å from the nearest light atom, with Ga at 1.92 Å, In at 2.10 Å, In at 2.14 Å and O at 2.60 Å"}], "light_atoms_in_r²SCAN": [{"atom": "Si#1", "neighbours_Å": {"O#2": 1.668, "O#3": 1.695, "O#4": 1.699, "O#5": 1.7}, "principal_axes": [{"axis": "-0.24 -0.39 0.89", "force_constant_eV/Å²": 34.7, "own_wavenumber_cm⁻¹": 581, "quartiles_cm⁻¹": [240, 550, 740]}, {"axis": "0.86 -0.51 0.01", "force_constant_eV/Å²": 32.4, "own_wavenumber_cm⁻¹": 561, "quartiles_cm⁻¹": [240, 510, 740]}, {"axis": "0.44 0.77 0.46", "force_constant_eV/Å²": 28.1, "own_wavenumber_cm⁻¹": 523, "quartiles_cm⁻¹": [230, 470, 740]}]}], "bonds_by_method_Å": {"mean from Si#1 to O#2, O#3, O#4 and O#5": {"r²SCAN": 1.69, "HSE06": 1.686, "PBEsol": 1.709, "RPBE": 1.707}}, "host_crystal": {"primitive_cell_Å": ["5.0785 5.0785 5.0785", "5.0785 -5.0785 -5.0785", "-5.0785 5.0785 -5.0785"], "supercell_matrices": {"80 sites": [[1, 0, 1], [0, 1, 1], [-1, -1, 0]]}}, "run_times": ["r²SCAN relaxation, force constants and local modes, in VASP, in the small cell (80 atoms): 5,960 s on 16 vCPUs (AMD EPYC).", "HSE06 relaxation and displacements, in VASP, in the small cell (80 atoms): 3,785 s on 32 vCPUs (Intel Xeon).", "PBEsol relaxation and displacements, in VASP, in the small cell (80 atoms): 671 s on 16 vCPUs (AMD EPYC).", "RPBE relaxation and displacements, in VASP, in the small cell (80 atoms): 679 s on 16 vCPUs (Intel Xeon).", "r²SCAN single point at another spin, in VASP, in the small cell (80 atoms): 273 s on 16 vCPUs (AMD EPYC)."]}